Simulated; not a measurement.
{"film": "amorphous In–Ga–Zn oxide (In:Ga:Zn = 2:3:1)", "defect": "one added F", "series": "Added F atoms in amorphous In–Ga–Zn oxide (In:Ga:Zn = 2:3:1), from site to site", "method": "Plane-wave PAW DFT in our DFT code, at the one k-point (¼, ¼, ¼) and at the film's own fixed lattice. r²SCAN found the structures, with the middle of a smooth cutoff at 330 eV in the searches and then at 540 eV. HSE06, DD-PBE0 and HISS are single points at those structures, at 510 eV. DD-PBE0 has 1/ε∞ = 0.282 of exact exchange, by the film's calculated ε∞, and HISS is a double range-separated hybrid. An even number of electrons was relaxed without spin, and then tested for a lower magnetic state in r²SCAN, but not in the hybrids. \"HSE06, relaxed\" is no single point, but has each structure converged again in HSE06. At each charge DFT relaxed starting structures about the site. Where a first round of those gave a form of the wanted sort, with an even number of electrons, a learned potential proposed more. The lowest form of that sort was taken, which needn't be the lowest in the cell. Where hops were searched, it then settled, step by step, into any lower minimum that it reaches with its charge kept, either over less than 0.2 eV or, if that minimum is no hop away, by a way no higher than its lowest hop. The film wasn't annealed about it. Only the ion F⁻ was searched, between the film's atoms or in the place of an O that it pushes out. The first starts lay within about 3.5 Å of the chosen O, and were followed wherever they relaxed to. A hop moves the defect by over 1.5 Å, or changes which anions are bonded to each other. It keeps its charge all the way, and in r²SCAN has a barrier back of at least 0.15 eV. Ways on which the charge leaves for a band weren't aimed at, and don't count. A move of under 2.5 Å counts only if the ion both loses a metal and gains one. Changing places with an O was hardly searched. A hop may only cross the void that it's in, and leaving that can take several times as much, so the lowest doesn't show how mobile it is. A hop's barrier is r²SCAN's highest saddle over the start, with no zero-point energy or correction for images. Where it has several, those within 0.1 eV of that one were tested too, and some lower ones, as where its prefactor is large. Its rate adds the waiting time over any of them that lengthens the wait by a quarter or more in some method. An untested one may still be the slowest. A rate is along that one way, and counts no time in any minimum but the start. A hop's end may fall further. A single hop may be undone, so these aren't the activation energies of diffusion. Climbing-image nudged elastic bands (NEBs) ran towards the likeliest neighbouring minima. A saddle was sought at each hump, and any that converged was relaxed down both sides, until saddles, or NEBs with no hump, joined the two ends, or a few rounds had run. The lowest hops found are given, with each sort of end in turn. Rates are from harmonic transition-state theory with quantum modes and no thermal expansion, times Skodje and Truhlar's tunnelling factor for a parabolic barrier. A prefactor is one saddle's rate divided by exp(−barrier/kT), so it includes the zero-point energy, which the barrier leaves out. Every method's rate has r²SCAN's prefactor, in which any other mode within 15 cm⁻¹ of zero counts as 15. The modes are the whole cell's, at the lower cutoff. Structures and charges are r²SCAN's. A way that was still unjoined after a few rounds of NEBs was dropped, unless those put it under every joined hop, in which case more were run. In, Ga and Zn count as bonded to O, F or N within 2.65, 2.35 and 2.5 Å, and to Cl within 0.35 more. Two anions are bonded within 2.1 Å, or 2.3 with Cl. A metal's count of O leaves out an added O₂. Its bond to O is broken or made if it passes that length by 0.15 Å on both sides.", "film's_making": "The film is modelled by 8 cubic, periodic and stoichiometric cells of 174 atoms, with no surface and no hydrogen of their own. A learned potential cooled each from a melt, at 10 K/ps from 1,900 to 700 K, at no pressure. r²SCAN relaxed the cells to zero pressure, though a cube keeps a shear stress of about 1 GPa, and aged them: it put a vacancy (neutral, and +2) or a proton at each O, or a hydride beside each metal atom, relaxed, undid that and relaxed again, and kept any form that was over 0.04 eV lower with no O–O or metal–metal bond. A wider search can still find lower ones. A sputtered or ALD film isn't made so, and its structure may differ.", "known_errors": "At 14 sites of seven such defects in two compositions, r²SCAN's search was repeated with about twice the starts and paths. Two, of F and Cl in an O's place, found lower starts and hadn't ended. Of the others' 14 lowest barriers, eight stayed within 0.05 eV, and six fell, by 3 to 23%, so a lower hop is often missed. Converged again in cells four times as large, in r²SCAN at the lower cutoff, 13 barriers moved by 0.06 eV (root mean square; 4% of their mean), and one of them by about 20%. Another, which moves 26 atoms, didn't converge there. At the same structures, 94 r²SCAN barriers, none of them O₂'s, differed in VASP by 0.05 eV (root mean square; 4% of their mean), and the oxide ion's by 9%. Against the RPA at the same structures, 131 barriers of F, Cl, N₂ and the oxide ion differed by 8% in r²SCAN, 4% in HSE06, 5% in DD-PBE0 and 14% in HISS (root mean squares, over their mean of 1.3 eV). These defects' prefactors weren't tested, and nor was the harmonic approximation.", "lab_check": "We know of no measured barrier or rate that is surely this defect's, so these values are unchecked.", "cell": {"atoms": "In24 Ga36 Zn12 O102", "side_Å": 13.13, "film's_density_g/cm³": 5.81}, "site": "cell 6, site 103, an O that was chosen at random, apart from its cell's others", "charges": [{"charge": "−1", "start": {"it_is": "a fluoride ion", "its_anions": [{"atom": "F", "its_metals_(and_how_many_O_each_has)": "Ga at 2.06 Å (4 O), In at 2.16 Å (5 O), Ga at 2.27 Å (4 O)", "Bader_charge_e": -0.81}]}, "search": "21 relaxations at neighbouring places, 18 NEBs and 25 saddles, some of which may be the same", "hops": [{"hop": "F moves to another place", "its_move_Å": 1.76, "its_metals": {"kept": "InGa", "lost": "Ga", "gained": "In"}, "saddles_on_the_way": 1, "film's_change": {"furthest_move": "O by 2.09 Å", "move_over_0.5_Å": "4 O and 1 F", "bonds_broken": "2 In–O and 1 Ga–O", "bonds_made": "3 Ga–O"}, "saddle": {"its_unstable_mode_moves_most": "O", "its_anions": [{"atom": "F", "its_metals_(and_how_many_O_each_has)": "In at 2.17 Å (5 O), In at 2.18 Å (5 O)", "Bader_charge_e": -0.81}], "moving_O's_metals": "Ga at 1.77 Å (4 O), In at 2.07 Å (6 O)", "atoms_within_3.5_Å_of_the_moving_O_xyz": "O 0.00 0.00 0.00; Ga 0.09 0.16 1.76; In -1.17 -1.33 -1.07; F 1.90 1.43 0.78; O -2.66 0.21 -0.70; Ga -1.91 1.79 -1.10; O -0.34 -0.45 -2.79; O -1.34 -2.62 0.50; In 1.35 2.59 -0.97; O -0.30 1.74 2.56; O 2.46 0.86 -1.80; O -0.45 2.50 -1.96; O 1.54 -0.42 2.81; Ga 1.51 -0.32 -2.90; O -1.19 -0.91 2.96", "imaginary_wavenumber_cm⁻¹": 95}, "end": {"it_is": "a fluoride ion", "its_anions": [{"atom": "F", "its_metals_(and_how_many_O_each_has)": "In at 2.18 Å (5 O), In at 2.20 Å (5 O), Ga at 2.31 Å (4 O)", "Bader_charge_e": -0.81}]}, "end_over_the_start_eV": {"r²SCAN": 1.06, "HSE06": 0.99, "DD-PBE0": 0.98, "HISS": 0.96, "HSE06, relaxed": 0.98}, "barrier_eV": {"r²SCAN": 1.31, "HSE06": 1.25, "DD-PBE0": 1.24, "HISS": 1.22, "HSE06, relaxed": 1.24}, "barrier's_range_across_methods": {"eV": 0.09, "percent_of_their_mean": 7}, "zero-point_change_eV": 0.02, "rates": {"100 °C": {"prefactor_THz": 7.5, "log10_of_the_rate_per_second": {"r²SCAN": -4.8, "HSE06": -3.9, "DD-PBE0": -3.9, "HISS": -3.5, "HSE06, relaxed": -3.9}, "range_in_decades": 1.2}, "250 °C": {"prefactor_THz": 8.9, "log10_of_the_rate_per_second": {"r²SCAN": 0.4, "HSE06": 1.0, "DD-PBE0": 1.0, "HISS": 1.2, "HSE06, relaxed": 1.0}, "range_in_decades": 0.9}, "400 °C": {"prefactor_THz": 9.7, "log10_of_the_rate_per_second": {"r²SCAN": 3.2, "HSE06": 3.7, "DD-PBE0": 3.7, "HISS": 3.9, "HSE06, relaxed": 3.7}, "range_in_decades": 0.7}}}, {"hop": "F moves to another place", "its_move_Å": 2.95, "its_metals": {"kept": "Ga", "lost": "InGa", "gained": "InZn"}, "saddles_on_the_way": 1, "film's_change": {"furthest_move": "F by 2.95 Å", "move_over_0.5_Å": "1 F and 3 O", "bonds_broken": "1 Ga–O and 1 Zn–O", "bonds_made": "1 Ga–O"}, "saddle": {"its_unstable_mode_moves_most": "O", "its_anions": [{"atom": "F", "its_metals_(and_how_many_O_each_has)": "Ga at 1.84 Å (3 O), In at 2.26 Å (5 O), In at 2.55 Å (5 O)", "Bader_charge_e": -0.81}], "moving_O's_metals": "Ga at 1.84 Å (4 O), Zn at 1.94 Å (5 O), Zn at 1.95 Å (4 O)", "atoms_within_3.5_Å_of_the_moving_O_xyz": "O 0.00 0.00 0.00; Ga -0.80 1.57 0.54; Zn -0.88 -1.27 -1.17; Zn 1.78 -0.07 0.79; F -0.07 1.17 -2.23; Ga -1.85 -1.06 1.53; O -0.31 -2.04 1.83; O -2.26 0.79 1.41; O 0.56 2.27 1.55; Ga 1.69 1.41 -1.77; O 2.46 -1.70 -0.13; O -1.63 2.60 -0.72; O -2.63 -1.81 0.01; O 3.01 0.92 -0.56; O -2.28 -0.44 -2.30; O -0.08 -3.15 -1.17; O 2.09 -0.16 2.69; O -0.09 -1.50 -3.14", "imaginary_wavenumber_cm⁻¹": 114}, "end": {"it_is": "a fluoride ion", "its_anions": [{"atom": "F", "its_metals_(and_how_many_O_each_has)": "Ga at 1.83 Å (3 O), Zn at 2.40 Å (5 O), In at 2.50 Å (5 O)", "Bader_charge_e": -0.81}]}, "end_over_the_start_eV": {"r²SCAN": 1.41, "HSE06": 1.39, "DD-PBE0": 1.41, "HISS": 1.44, "HSE06, relaxed": 1.4}, "barrier_eV": {"r²SCAN": 1.73, "HSE06": 1.74, "DD-PBE0": 1.76, "HISS": 1.81, "HSE06, relaxed": 1.74}, "barrier's_range_across_methods": {"eV": 0.08, "percent_of_their_mean": 4}, "zero-point_change_eV": 0.01, "rates": {"100 °C": {"prefactor_THz": 4.0, "log10_of_the_rate_per_second": {"r²SCAN": -10.8, "HSE06": -10.9, "DD-PBE0": -11.1, "HISS": -11.8, "HSE06, relaxed": -11.0}, "range_in_decades": 1.1}, "250 °C": {"prefactor_THz": 4.5, "log10_of_the_rate_per_second": {"r²SCAN": -4.0, "HSE06": -4.1, "DD-PBE0": -4.3, "HISS": -4.8, "HSE06, relaxed": -4.2}, "range_in_decades": 0.8}, "400 °C": {"prefactor_THz": 4.7, "log10_of_the_rate_per_second": {"r²SCAN": -0.3, "HSE06": -0.4, "DD-PBE0": -0.5, "HISS": -0.9, "HSE06, relaxed": -0.4}, "range_in_decades": 0.6}}}], "barriers_of_the_other_hops_that_were_found,_in_r²SCAN_at_the_lower_cutoff_eV": [1.96, 1.96, 2.0, 2.1, 2.11, 2.29]}], "note_on_the_runs": "A run of rough relaxations has up to four, with the time of all and the steps of the longest.", "run_times": ["rough r²SCAN relaxations of a search, in our DFT code, 6 runs (175 atoms): 135 to 960 s each on 4 vCPUs (AMD EPYC, Intel Xeon).", "rough r²SCAN bands, with their saddles and descents, in our DFT code, 18 runs (175 atoms): 646 to 3,876 s each on 4 vCPUs (AMD EPYC, AMD EPYC 9755, Intel Xeon).", "r²SCAN saddle search and single point, in our DFT code, 2 runs (175 atoms): 359 to 368 s each on 8 vCPUs (AMD EPYC 9755, Intel Xeon 6975P-C).", "single points in HSE06, DD-PBE0, HISS, with the search for lower states, in our DFT code, 4 runs (175 atoms): 40 to 58 s each on one H100.", "HSE06 saddle search and single point, in our DFT code, 2 runs (175 atoms): 29 to 35 s each on one H100.", "r²SCAN relaxation and single point, in our DFT code, 2 runs (175 atoms): 270 to 322 s each on 8 vCPUs (AMD EPYC 9755).", "HSE06 relaxation and single point, in our DFT code, 2 runs (175 atoms): 23 to 24 s each on one H100.", "the whole cell's rough r²SCAN force constants, by finite differences, in our DFT code, 3 runs (175 atoms): 224 to 231 s each on one H100."]}